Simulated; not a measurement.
{"series": "Adsorption of the fluoromethanes on amorphous HfO₂ with 6.7 OH per nm²", "what_changes": "the number of F", "about": "These values are gathered from the members' own records, and the series may have further members that aren't given here. A pair of members is compared in the methods that have both. The methods disagree on it if two put it in opposite orders, each by more than any stated margin, and it's otherwise too close to tell if one is within that margin. Signs are counted likewise. A percentage is null where the mean size is within the margin. Agreement between methods doesn't show that they're right.", "quantities": [{"quantity": "adsorption energy, in eV", "methods_and_checks": ["Plane-wave PAW DFT, with one adsorbate in a periodic slab's cell. A learned potential proposed the poses, r²SCAN+rVV10 relaxed the best, and the other functionals took its lowest structure, which they relaxed again on metals and left as it was elsewhere, so another form may be lower in them. Each value is for the lowest structure found in which the adsorbate stays whole, counted from the clean slab and the free adsorbate, and is negative for binding. A member that reacted in every start, or in effect in its lowest structure, is missing. Reactions weren't searched for and no barrier was calculated, so a member with no remark on a lower product may be only metastable too. Members can also differ in their cell, as each one's coverage shows, and unlike surfaces in their slab's thickness and in how fully they're ended."], "members": [{"member": "CH4", "note": "0.8 per nm²; no bond to the surface, reaching below the outermost atoms; its class is unchecked against measurements", "r²SCAN+rVV10": -0.29, "rev-vdW-DF2": -0.24, "RPBE-D3": -0.33, "HSE06-D3": -0.34, "ωB97M-V": -0.32}, {"member": "CH3F", "note": "0.8 per nm²; F bonded to the surface's Hf at 2.42 Å, reaching below the outermost atoms; its class is unchecked against measurements", "r²SCAN+rVV10": -0.64, "rev-vdW-DF2": -0.48, "RPBE-D3": -0.42, "HSE06-D3": -0.55, "ωB97M-V": -0.65}, {"member": "CH2F2", "note": "0.8 per nm²; F bonded to the surface's Hf at 2.56 Å, reaching below the outermost atoms; its class is unchecked against measurements", "r²SCAN+rVV10": -0.68, "rev-vdW-DF2": -0.48, "RPBE-D3": -0.39, "HSE06-D3": -0.54, "ωB97M-V": -0.69}, {"member": "CHF3", "note": "0.8 per nm²; F bonded to the surface's Hf at 2.69 Å, reaching below the outermost atoms; its class is unchecked against measurements", "r²SCAN+rVV10": -0.68, "rev-vdW-DF2": -0.51, "RPBE-D3": -0.46, "HSE06-D3": -0.56, "ωB97M-V": -0.7}, {"member": "CF4", "note": "0.8 per nm²; F partly bonded to the surface's Hf at 2.94 Å, reaching below the outermost atoms; its class is unchecked against measurements", "r²SCAN+rVV10": -0.39, "rev-vdW-DF2": -0.23, "RPBE-D3": -0.17, "HSE06-D3": -0.28, "ωB97M-V": -0.38}], "agreement": {"margin": 0.05, "all methods": {"on_each_member's_sign": {"agree": 5, "disagree": 0}, "on_each_pair's_order": {"agree": 6, "disagree": 1, "too_close_to_tell": 3}}, "rev-vdW-DF2 against r²SCAN+rVV10": {"on_each_member's_sign": {"agree": 5, "disagree": 0}, "on_each_pair's_order": {"agree": 6, "disagree": 0, "too_close_to_tell": 4}, "mean_difference": 0.148, "mean_absolute_difference_as_percent_of_the_mean_size": 27.6, "mean_absolute_difference_in_changes_between_members_as_percent_of_their_mean_size": 29.0}, "RPBE-D3 against r²SCAN+rVV10": {"on_each_member's_sign": {"agree": 5, "disagree": 0}, "on_each_pair's_order": {"agree": 6, "disagree": 1, "too_close_to_tell": 3}, "mean_difference": 0.182, "mean_absolute_difference_as_percent_of_the_mean_size": 36.9, "mean_absolute_difference_in_changes_between_members_as_percent_of_their_mean_size": 61.7}, "HSE06-D3 against r²SCAN+rVV10": {"on_each_member's_sign": {"agree": 5, "disagree": 0}, "on_each_pair's_order": {"agree": 6, "disagree": 1, "too_close_to_tell": 3}, "mean_difference": 0.082, "mean_absolute_difference_as_percent_of_the_mean_size": 19.0, "mean_absolute_difference_in_changes_between_members_as_percent_of_their_mean_size": 38.3}, "ωB97M-V against r²SCAN+rVV10": {"on_each_member's_sign": {"agree": 5, "disagree": 0}, "on_each_pair's_order": {"agree": 7, "disagree": 0, "too_close_to_tell": 3}, "mean_difference": -0.012, "mean_absolute_difference_as_percent_of_the_mean_size": 3.0, "mean_absolute_difference_in_changes_between_members_as_percent_of_their_mean_size": 8.4}}}]}